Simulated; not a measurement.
{"formula": "Ag2P2O7", "space_group": "C2/c", "property": "magnetic ground state among collinear orders", "method": {"name": "r²SCAN", "program": "dft", "known_error": "On insulators without a U in our tests, it told rightly whether a magnet has a net moment or is an antiferromagnet in 124 of 135, missed measured ordered moments by 0.4 μB on average, and gave an order to 9 of 22 that really have none. Its competing phases and elements may have used one too. Put on one zero, their energies agreed within 0.13 meV per atom in nine of ten, but about one magnetic run in fifty ended in another state."}, "notes": ["The moments are spins alone, and a site's is that within a sphere whose radius is about 0.4 of its atom's shortest bond.", "A label such as Ag1 counts that element's sites, in the structure's order."], "caution": "Some of these results are doubtful; see the notes after them.", "values": {"magnetic_order": "ferrimagnetic", "kind_of_order_is_decided_in_this_method": true, "net_moment_μB_per_formula_unit": 0.0, "site_moments_μB": {"Ag1": 0.44, "Ag2": -0.45, "O3": 0.07, "O4": -0.05}, "list_of_orders": [{"order": "the ground state's order (spins opposed in all of the Ag1–Ag2 pairs at 3.65 Å and none of the Ag1–Ag1 pairs at 4.34 Å)", "energy_meV_per_magnetic_atom": -51}, {"order": "spins opposed in half of the Ag1–Ag2 pairs at 3.65 Å and half of the Ag1–Ag1 pairs at 4.34 Å", "energy_meV_per_magnetic_atom": -46}, {"order": "spins opposed in 3/4 of the Ag1–Ag2 pairs at 3.65 Å and all of the Ag1–Ag1 pairs at 4.34 Å", "energy_meV_per_magnetic_atom": -43}, {"order": "parallel spins", "energy_meV_per_magnetic_atom": 0}]}, "structure": {"cell": {"a": 13.695, "b": 5.066, "c": 8.607, "beta": 97.22}, "sites": [["Ag", "4a", 0, 0, 0], ["Ag", "4c", 0.25, 0.25, 0], ["P", "8f", 0.1069, 0.3888, 0.2622], ["O", "4e", 0, 0.5317, 0.25], ["O", "8f", 0.1101, 0.2701, 0.0963], ["O", "8f", 0.1117, 0.1819, 0.3896], ["O", "8f", 0.1829, 0.3958, 0.7847]], "relaxed_in": "r²SCAN", "starting_structure": "a guess, made by putting other elements into another crystal's structure, and relaxing or resizing it with learned potentials"}, "ground_state": {"method": "r²SCAN", "program": "dft", "energy_above_hull_meV_per_atom": 0}, "notes_on_the_results": {"notes": ["By their coarse meshes of k-points, the list's energies can be several meV off.", "Its opposed Ag moments are equal, as in an antiferromagnet, and it counts as ferrimagnetic only because no symmetry relates their sites. Spins are opposed in all of the Ag1–Ag2 pairs at 3.65 Å and in none of the Ag1–Ag1 pairs at 4.30 Å.", "This is the lowest state found from 18 collinear starts. The list's distances and energies, per Ag, are from rougher runs with fewer k-points, on the structure relaxed from parallel spins. With the two compared states relaxed and with the full k-points, this state lies 53 meV per Ag below parallel spins. The list leaves out further states, from −40 up. In the list, the state at 0 is a metal.", "Without a U, the gap in r²SCAN of a compound with moments on an open d shell can be several times too narrow."]}}